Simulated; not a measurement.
{"formula": "PrZn3As3", "space_group": "P6_3/mmc", "property": "effective masses", "method": {"name": "r²SCAN without spin–orbit coupling or phonons, as the bare bands' conductivity masses, averaged over each edge's carriers at 300 K", "program": "Our DFT code and BoltzTraP2 26.3.1"}, "notes": ["A carrier's mass is the harmonic mean over directions.", "The distance to the next band is the least at one k-point, among the states within 0.1 eV of the edge.", "Real 4f levels, which are left out, can lie within the gap, and then take the place of a band edge.", "Spin–orbit coupling splits a degenerate valence top, and can make the holes' density-of-states mass lighter.", "The remaining notes are on the crystal's structure and ground state.", "Pr is calculated as trivalent, with its 4f electrons held in the core, so their moment and levels are left out. Its PAW file is pslibrary's, regenerated with an added f projector that was set by agreement with VASP."], "caution": "Some of these results are doubtful; see the notes after them.", "structure": {"cell": {"a": 4.167, "c": 20.694}, "sites": [["Pr", "2a", 0, 0, 0], ["Zn", "2c", "1/3", "2/3", 0.25], ["Zn", "4f", "1/3", "2/3", 0.6298], ["As", "2d", "1/3", "2/3", 0.75], ["As", "4f", "1/3", "2/3", 0.0886]], "relaxed_in": "r²SCAN", "starting_structure": "a guess, made by putting other elements into another crystal's structure, and relaxing or resizing it with learned potentials"}, "values": {"electron_mass_mₑ": 0.44, "electron_masses_by_direction_mₑ": {"in the ab plane": 0.37, "along c": 0.65}, "electron_density_of_states_mass_mₑ": 1.1, "effective_density_of_conduction_states_at_300_K_per_cm3": 2.8e+19, "conduction_bottom_at": "M", "distance_to_the_next_conduction_band_eV": 0.03, "hole_mass_mₑ": 0.39, "hole_masses_by_direction_mₑ": {"in the ab plane": 0.33, "along c": 0.65}, "hole_density_of_states_mass_mₑ": 0.64, "effective_density_of_valence_states_at_300_K_per_cm3": 1.3e+19, "valence_top_at": "Γ", "distance_to_the_next_valence_band_eV": 0.0}, "ground_state": {"method": "r²SCAN", "program": "our DFT code", "energy_above_hull_meV_per_atom": 0, "magnetic_order_without_4f_moments": "none"}, "notes_on_the_results": {"notes": ["Two bands meet at the valence top, to within 5 meV.", "The gap of these bands, 0.12 eV, is well under HSE06's, 0.38, so their edges may be other states than the real ones, or have other shapes.", "The remaining notes are on the crystal's structure and ground state.", "In r²SCAN, a gap as narrow as this crystal's is often half the real one, or less."], "on_the_method": {"known_error": "These bands' gap is far from HSE06's, which our tests don't cover, and a light band's mass can then be off by a factor of two or more."}}, "run_times": {"this_property": ["Our DFT code, r²SCAN single point with band energies (14 atoms, 128 k-points, bands at 28 k-points): 32 s on 4 vCPUs (Intel Xeon).", "Our DFT code, r²SCAN single point with band energies, 5 runs (14 atoms, 128 k-points): from 11 s (bands at 94 k-points) to 26 s (bands at 320 k-points) on 16 vCPUs (Intel Xeon), summing to 89 s.", "BoltzTraP2, band interpolation and Boltzmann transport (14 atoms, 7 bands, 437 irreducible k-points): 14 s on 4 vCPUs (AMD EPYC).", "Together these used 27 vCPU-minutes."]}}